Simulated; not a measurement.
{"series": "Adsorption of Hacac on NHx-ended silicon nitride", "what_changes": "its form and face", "about": "These values are gathered from the members' own records, and the series may have further members that aren't given here. A pair of members is compared in the methods that have both. The methods disagree on it if two put it in opposite orders, each by more than any stated margin, and it's otherwise too close to tell if one is within that margin. Signs are counted likewise. A percentage is null where the mean size is within the margin. Agreement between methods doesn't show that they're right.", "quantities": [{"quantity": "adsorption energy, in eV", "methods_and_checks": ["Plane-wave PAW DFT, with one adsorbate in a periodic slab's cell. A learned potential proposed the poses, r²SCAN+rVV10 relaxed the best, and the other functionals took its lowest structure, which they relaxed again on metals and left as it was elsewhere, so another form may be lower in them. Each value is for the lowest structure found in which the adsorbate stays whole, counted from the clean slab and the free adsorbate, and is negative for binding. A member that reacted in every start, or in effect in its lowest structure, is missing. Reactions weren't searched for and no barrier was calculated, so a member with no remark on a lower product may be only metastable too. Members can also differ in their cell, as each one's coverage shows, and unlike surfaces in their slab's thickness and in how fully they're ended."], "members": [{"member": "β-Si₃N₄(0001) with 6.0 NH₂ and 6.0 NH per nm²", "note": "0.7 per nm²; no bond to the surface; the search also met a lower product of a reaction, at -0.57 eV in r²SCAN+rVV10; its class is unchecked against measurements", "r²SCAN+rVV10": -0.54, "rev-vdW-DF2": -0.46, "RPBE-D3": -0.54, "HSE06-D3": -0.54, "ωB97M-V": -0.57}, {"member": "β-Si₃N₄(10-10) with 4.5 NH₂ and 4.5 NH per nm²", "note": "0.8 per nm²; hydrogen-bonded; the search also met a lower product of a reaction, at -1.07 eV in r²SCAN+rVV10; its class is unchecked against measurements", "r²SCAN+rVV10": -0.84, "rev-vdW-DF2": -0.78, "RPBE-D3": -0.88, "HSE06-D3": -0.94, "ωB97M-V": -0.93}, {"member": "amorphous Si₃N₄ with 4.3 NH₂ and 4.3 NH per nm²", "note": "0.9 per nm²; hydrogen-bonded; counted from a metastable form of the clean slab; its class is unchecked against measurements", "r²SCAN+rVV10": -0.7, "rev-vdW-DF2": -0.63, "RPBE-D3": -0.71, "HSE06-D3": -0.75, "ωB97M-V": -0.75}], "agreement": {"margin": 0.05, "all methods": {"on_each_member's_sign": {"agree": 3, "disagree": 0}, "on_each_pair's_order": {"agree": 3, "disagree": 0}}, "rev-vdW-DF2 against r²SCAN+rVV10": {"on_each_member's_sign": {"agree": 3, "disagree": 0}, "on_each_pair's_order": {"agree": 3, "disagree": 0}, "mean_difference": 0.07, "mean_absolute_difference_as_percent_of_the_mean_size": 10.1, "mean_absolute_difference_in_changes_between_members_as_percent_of_their_mean_size": 6.7}, "RPBE-D3 against r²SCAN+rVV10": {"on_each_member's_sign": {"agree": 3, "disagree": 0}, "on_each_pair's_order": {"agree": 3, "disagree": 0}, "mean_difference": -0.0167, "mean_absolute_difference_as_percent_of_the_mean_size": 2.4, "mean_absolute_difference_in_changes_between_members_as_percent_of_their_mean_size": 13.3}, "HSE06-D3 against r²SCAN+rVV10": {"on_each_member's_sign": {"agree": 3, "disagree": 0}, "on_each_pair's_order": {"agree": 3, "disagree": 0}, "mean_difference": -0.05, "mean_absolute_difference_as_percent_of_the_mean_size": 7.2, "mean_absolute_difference_in_changes_between_members_as_percent_of_their_mean_size": 33.3}, "ωB97M-V against r²SCAN+rVV10": {"on_each_member's_sign": {"agree": 3, "disagree": 0}, "on_each_pair's_order": {"agree": 3, "disagree": 0}, "mean_difference": -0.0567, "mean_absolute_difference_as_percent_of_the_mean_size": 8.2, "mean_absolute_difference_in_changes_between_members_as_percent_of_their_mean_size": 20.0}}}]}